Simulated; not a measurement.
{"property": "ideal strength in uniaxial strain", "host": "TiSi2", "host_structure": "C54", "load": "uniaxial strain normal to (1 0 0)", "series": ["Ideal strengths of C54 TiSi2", "The ideal strength of C54 crystals in uniaxial strain normal to (1 0 0)"], "definition": "The crystal is stretched along z, the normal to (1 0 0), with that plane's lattice held, as in a film on a rigid substrate. Its atoms relax, and its planes may slide. The x axis is along [0 1 0]. The ideal strength is the first peak of the true stress against the engineering strain, along a path that keeps the cell's periodicity and the symmetry that the load leaves. It is an upper bound for a crystal with no defects, and real ones usually fail far below it.", "method": "r²SCAN, PBEsol and RPBE each relaxed the crystal and followed its own path, in VASP 6.6.1 (a patched build), in a cell of 6 atoms with 1,000 k-points and Methfessel–Paxton smearing of 0.2 eV. All values are from plane waves to 600 eV and the PAW datasets Ti_sv_GW and Si. Stresses were corrected for the basis's Pulay stress. An optimiser of ours relaxed whatever the load's symmetry leaves free, until what was left should change the stress by about 1% or 0.02 GPa, though a point, even the peak, can be some 6% high where the crystal is about to give way. The highest point was then nudged, within that symmetry, and relaxed again more tightly. A fall of under 2% or 0.12 GPa isn't counted as a peak. The peak is the highest calculated point, so its strain can be off by half a step, and its stress can be about 2% low. The runs had no spin, and at the highest stress a start from parallel moments found no lower state. r²SCAN's path was tested near its highest stress, and further back if it was unstable there. The test took the phonons by finite displacements (Phonopy), at the 6 wavevectors of a supercell of 36 atoms with 108 k-points, and long waves in every direction from the elastic constants under that stress. It misses instabilities at other wavevectors, and any that has healed by that strain. Wavevectors are in the conventional cell's reciprocal vectors. There is no spin–orbit coupling, zero-point motion or temperature.", "known_errors": "Values of this sort haven't been checked against measurements. In a sample of cases, a finer k-mesh with less smearing moved most peaks by under 1%, but several metals' by up to 7%. Where a curve pauses, the mesh can also decide whether that pause counts as the first peak, and so change the value severalfold. Single points in a second code, our DFT code, on the same structures gave most peak stresses within 2%, and all over 1 GPa within 6%. A metal's first slope is less certain than its peak. ", "peak_stress_GPa": {"r2SCAN": 21.0, "PBEsol": 24.3, "RPBE": 19.6}, "agreement": "The methods span 4.7 GPa, or 22% of their mean size.", "strain_at_the_peak_percent": {"r2SCAN": 11.2, "PBEsol": 13.7, "RPBE": 12.0}, "how_the_path_ends": {"r2SCAN, PBEsol and RPBE": "The stress passes through a smooth peak."}, "earlier_instability": "In r²SCAN no tested phonon or long wave is clearly unstable at a strain of 10.5%, where the stress is 99% of its highest.", "peak_stress_over_modulus_under_this_load_r2SCAN": 0.064, "unstrained_crystal": {"space_group": "Fddd (70)", "conventional_cell_to_which_the_indices_refer": {"r2SCAN": {"a_ang": 8.234, "b_ang": 4.782, "c_ang": 8.514}, "PBEsol": {"a_ang": 8.185, "b_ang": 4.764, "c_ang": 8.499}, "RPBE": {"a_ang": 8.318, "b_ang": 4.834, "c_ang": 8.601}}, "modulus_under_this_load_from_the_elastic_constants_r2SCAN_GPa": 328, "the_same_from_a_parabola_through_the_path's_first_three_points_r2SCAN_GPa": 327, "structure_r2SCAN": {"cell_ang": [[0.0, -4.257, 4.117], [2.391, -4.257, 0.0], [2.391, 0.0, 4.117]], "atoms_ang": ["Ti 0.000 0.000 0.000", "Ti 3.586 -6.386 6.176", "Si 2.391 -4.257 2.778", "Si 2.391 -4.257 5.456", "Si 1.195 -2.129 3.397", "Si 1.195 -2.129 0.720"]}}, "path_r2SCAN": {"columns": ["strain_percent", "stress_GPa", "energy_meV_per_atom", "volume_change_percent", "the_Ti–Si_bond_that_stretches_most_ang"], "rows": ["0.0 | 0.0 | 0.0 | 0.0 | 2.778", "1.2 | 3.74 | 2.0 | 1.2 | 2.813", "3.0 | 8.66 | 11.9 | 3.0 | 2.866", "6.0 | 14.9 | 43.3 | 6.0 | 2.959", "9.0 | 19.3 | 88.6 | 9.0 | 3.058", "10.5 | 20.7 | 114.9 | 10.5 | 3.115", "11.2 | 21.0 | 128.5 | 11.2 | 3.157", "12.0 | 20.7 | 142.2 | 12.0 | 3.206", "15.0 | 12.6 | 183.7 | 15.0 | 3.467"]}, "tests_of_stability_r2SCAN": {"columns": ["strain_percent", "lowest_phonon", "stiffness_of_the_softest_long_wave_GPa"], "rows": ["10.5 | 3.14 THz at q = (0, 0.667, 0) | 51.0"]}, "path_PBEsol_strain_percent_and_stress_GPa": "0.0 0.0; 1.2 3.86; 3.0 8.96; 6.0 15.6; 9.0 20.5; 12.0 23.7; 13.7 24.3; 15.0 24.2; 15.4 23.8; 15.8 20.9; 16.5 18.5; 18.0 16.6", "path_RPBE_strain_percent_and_stress_GPa": "0.0 -0.01; 1.2 3.39; 3.0 7.84; 6.0 13.6; 9.0 17.6; 12.0 19.6; 12.8 19.5; 13.5 17.2; 15.0 13.5", "at_the_highest_stress_r2SCAN": {"space_group": "Fddd (70)", "stresses_xx_yy_zz_yz_xz_xy_GPa_tension_positive": [2.38, 1.43, 21.0, 0.0, 0.0, 0.0], "bonds_in_the_cell_with_their_lengths_unstrained_and_here_ang": ["4 Ti–Si: 2.78 to 3.16", "2 Si–Si: 2.68 to 2.85", "4 Si–Si: 2.79 to 2.95", "8 Ti–Si: 2.55 to 2.59", "8 Ti–Si: 2.74 to 2.78", "4 Si–Si: 2.52 to 2.50"], "structure": {"cell_ang": [[0.0, -4.257, 4.58], [2.391, -4.257, 0.0], [2.391, 0.0, 4.58]], "atoms_ang": ["Ti 0.000 0.000 0.000", "Ti 3.586 -6.386 6.871", "Si 2.391 -4.257 3.157", "Si 2.391 -4.257 6.004", "Si 1.195 -2.129 3.714", "Si 1.195 -2.129 0.867"]}}, "run_times": ["r²SCAN relaxation of the crystal, in VASP (6 atoms): 535 s on 32 vCPUs (AMD EPYC).", "r²SCAN relaxations along the path, in VASP (6 atoms): 1,129 s on 32 vCPUs (AMD EPYC).", "r²SCAN single point at the peak, and a trial of moments, in VASP (6 atoms): 194 s on 32 vCPUs (AMD EPYC).", "r²SCAN phonons and stiffness of the unstrained crystal, in VASP (36 atoms): 5,038 s on 32 vCPUs (AMD EPYC).", "r²SCAN phonons and stiffness of the strained crystal, in VASP (36 atoms): 7,249 s on 32 vCPUs (AMD EPYC).", "PBEsol relaxation of the crystal, in VASP (6 atoms): 117 s on 32 vCPUs (AMD EPYC).", "PBEsol relaxations along the path, in VASP (6 atoms): 805 s on 32 vCPUs (AMD EPYC).", "RPBE relaxation of the crystal, in VASP (6 atoms): 116 s on 32 vCPUs (Intel Xeon).", "RPBE relaxations along the path, in VASP (6 atoms): 975 s on 32 vCPUs (Intel Xeon)."]}